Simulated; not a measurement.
{"material": "P6₃/mmc V₂AlC(0001) on Ima2 Ca₂Al₂O₅(010)", "family": "metals on semiconductors and insulators", "design": {"substrate": "Ca2Al2O5", "film": "V2AlC", "fit": 1}, "method": "One abrupt interface between two stoichiometric slabs in vacuum, at 0 K, with the film strained to the substrate. Indices are on the axes of each space group's standard setting. Each crystal was relaxed beforehand in r²SCAN+rVV10 in VASP. The learned potential PET-MAD ranked its faces and endings, and with D3 chose the arrangement, and but for magnetic metals and some other magnets set the film's thinning and inner displacements and each slab's far face, which DFT holds as they are. r²SCAN+rVV10 in our DFT code (PAW, 480 eV, dipole correction) relaxed up to 6 Å on each side of the interface, and the same atoms of each slab alone, for up to three pairs of endings. The values are those of the pair with the highest work of separation less the cost of its two cuts, which is the potential's less what the bare slabs gain in DFT. Band edges are those of the unstrained bulk crystals in HSE06, plus any spin–orbit shift from r²SCAN in VASP, lined up by the atoms' potentials in each slab's middle, and followed to the interface along any field there.", "check_against_measurements": {"summary": "The barriers were compared with published measurements on 249 pairs, whatever face was measured and with a pair's two barriers related by its measured gap, and were 0.45 eV off for electrons and 0.53 for holes (root mean square), with the largest misses on wide gaps. Their differences between two substrates under one metal beat predicting none, though for electrons only narrowly without the gaps of over 5 eV, but those between two metals on one substrate didn't: they were 0.44 eV off against 0.38, though 70% of those measured at 0.2 eV or more had the right sign. The works were compared with those of 62 pairs, mostly from liquid drops on ceramics or glass and then raised by 28% (the median by which the solid metals' calculated surface energies exceed their liquids' measured surface tensions), and were 0.76 J/m² too high on average, most of all on nitrides, SiC and diamond, and their differences were worse than predicting none (1.04 against 0.54 J/m²). The dipole is unchecked. Where two metals' barriers were calculated to differ by 0.65 eV or more, the measured difference was typically a third of that, so a ranking of metals is the calculation's, and may not hold in real contacts. The 25 electron barriers that were calculated at 0.6 eV or less, with 1.5 eV or more for holes, were 0.5 eV too low on average. About a fifth of the library was added after this comparison: most of its magnets, ordered alloys and semimetals, every crystal of over 24 atoms, and those with Pr, Nd or a noble gas. Eleven electron barriers with those metals, seven of them Cr's, were then 0.77 eV off, or 0.43 without Cr on BN, which was 2.2 eV too low. Three more were stopped unfinished.", "properties": {"electron barrier": {"bar": "missed, with an error in a change of substrate of 0.63 eV, against a bar of 0.40 and 1.31 for predicting no change", "least_change_taken_as_resolved": "0.65 eV"}, "hole barrier": {"bar": "missed, with an error in a change of substrate of 0.80 eV, against a bar of 0.40 and 1.71 for predicting no change", "least_change_taken_as_resolved": "0.8 eV"}}, "failed": {"a barrier's change between two metals on one substrate": "an error of 0.44 eV, against a bar of 0.40 and 0.38 for predicting no change", "work of separation": "an error in a change of 1.04 J/m², against a bar of 0.45 and 0.54 for predicting no change"}}, "known_limit": "Against measurements of liquid metals on crystals with a gap, this method's works of separation did worse than predicting no change. They are those of ideal, clean faces, and can be many times the measured ones, above all on diamond, SiC and nitrides. Our DFT code often warns that a k-mesh, which is shifted off Γ, lacks the crystal's symmetry. For 107 bulk crystals with that warning, the HSE06 gaps were within 0.1 eV of VASP's. Its effect on the slabs is untested.", "warnings": ["Nothing tests how far the two crystals would react in time, or whether this interface could be grown. Other faces, endings or oxygen contents can give very different values."], "caution": "Some of these results are doubtful; see the notes after them.", "substrate": {"formula": "Ca2Al2O5", "space_group": "Ima2", "lattice_lengths_A": [14.377, 5.391, 5.214], "face": "(010)", "cells_in_the_ending": 1, "outer_planes_before_relaxing": "O₂, O at 0.6 Å, Ca₂AlO₂ at 1.1 Å, Ca₂Al₂O₂ at 1.5 Å (the cut goes through a plane of O₄, and leaves it partly filled, with O₂)", "on_the_relaxed_bare_face": "each element's outermost atom lies at a depth of 0.0 Å for O, 0.7 Å for Al and 0.8 Å for Ca", "hse06_gap_eV": 5.29, "r2scan_rvv10_gap_without_spin_orbit_coupling_eV": 4.25, "spin_orbit_coupling_included": false, "bare_ionisation_energy_eV": 7.15, "bare_electron_affinity_eV": 1.86}, "film": {"formula": "V2AlC", "space_group": "P6_3/mmc", "lattice_lengths_A": [2.88, 2.88, 13.097], "face": "(0001)", "cells_in_the_ending": 1, "outer_planes_before_relaxing": "V, C at 1.1 Å, V at 2.3 Å", "on_the_relaxed_bare_face": "each element's outermost atom lies at a depth of 0.0 Å for V, 1.0 Å for C and 4.3 Å for Al", "note": "The lattice lengths are the unstrained crystal's, and the bare levels the strained film's.", "bare_work_function_eV": 4.82}, "fit": "10 cells of V₂AlC(0001) on 1 of Ca₂Al₂O₅(010), with [1-100] along [001], in 75.0 Å² and 206 atoms; the film is strained by +4.5% and −0.1% in the plane and −1.4% along its normal", "values": {"electron_barrier_eV": 1.48, "hole_barrier_eV": 3.8, "work_of_separation_J_per_m2": 2.35, "shortest_distance_across_A": 2.03, "interface_dipole_eV": 1.47}, "standard_errors": {}, "definitions": {"electron_barrier_eV": "The substrate's conduction edge less the Fermi level.", "hole_barrier_eV": "The Fermi level less the substrate's valence edge.", "work_of_separation_J_per_m2": "The energy to part the interface into two relaxed slabs, with the film still strained.", "shortest_distance_across_A": "The shortest distance between an atom of the substrate and one of the film.", "interface_dipole_eV": "How far joining raises the film's levels against the substrate's, from where a common vacuum level puts them."}, "search": ["the learned potential PET-MAD, with D3's dispersion, relaxed 32 placings of 2 pairs of endings, and has a work of separation of 2.77 J/m² for this one", "Ca₂Al₂O₅ ends, before relaxing and in one cell of its face, in O₂, O at 0.6 Å, Ca₂AlO₂ at 1.1 Å, Ca₂Al₂O₂ at 1.5 Å (the cut goes through a plane of O₄, and leaves it partly filled, with O₂)", "V₂AlC ends, before relaxing and in one cell of its face, in V, C at 1.1 Å, V at 2.3 Å"], "other_endings": ["in the same DFT with V₂AlC ending in Al, V at 2.1 Å, which ranks 0.43 J/m² behind: electron barrier 1.25 eV, hole barrier 4.04 eV, dipole +1.18 eV and work of separation 1.87 J/m², with a bare work function of 4.29 eV for V₂AlC and Al–O nearest across (its joined cell's furthest atom, of O, moved 1.21 Å; less sure, for a rearranged joined cell)"], "bonding": "shortest distance across 2.03 Å (V–O, the film's atom first); contacts within 1.17 times their covalent radii and 0.7 Å of both atoms' shortest: V–O 13.3 per nm² at 2.03–2.25 Å, V–Al 4.0 per nm² at 2.54–2.85 Å, V–Ca 2.7 per nm² at 3.44 Å", "structure": {"cell_A": [[5.214, 0.0, 0.0], [0.0, 14.377, 0.0], [0.0, 0.0, 44.8]], "symbols": "O O O Al O O Ca Ca Al Al Ca Ca O O Al O O O O O O Al O O Ca Ca Al Al Ca Ca O O Al O O O O O O Al O O Ca Ca Al Al Ca Ca O O Al O O O O O O Al O O Ca Ca Al Al Ca Ca O O Al O O O O O O Al O O Ca Ca Al Al Ca Ca O O Al O O O O O O Al O O Ca Ca Al Al Ca Ca O O Al O O O O O O Al O O Ca Ca Al Al Ca Ca O O Al O O O Al V C V Al V C V Al V C V Al V C V Al V C V Al V C V Al V C V Al V C V Al V C V Al V C V Al V C V Al V C V Al V C V Al V C V Al V C V Al V C V Al V C V Al V C V Al V C V Al V C V", "substrate_atoms": 126, "positions_from_the_learned_potential_A": [[1.18, 7.24, 7.05], [1.18, 14.33, 7.05], [0.65, 10.78, 7.39], [2.28, 10.78, 7.82], [2.86, 2.01, 7.79], [2.86, 5.18, 7.79], [5.21, 1.57, 7.92], [5.21, 5.62, 7.91], [2.47, 0.21, 8.21], [2.47, 6.98, 8.21], [5.21, 12.74, 8.13], [5.21, 8.82, 8.13], [2.88, 12.31, 8.32], [2.88, 9.24, 8.32], [2.48, 3.6, 8.45], [0.7, 3.6, 8.8], [1.39, 6.95, 9.62], [1.39, 0.23, 9.62], [3.99, 0.14, 9.31], [3.99, 7.04, 9.32], [3.28, 3.6, 10.04], [5.03, 3.6, 10.37], [0.16, 9.21, 10.48], [0.16, 12.36, 10.48], [2.64, 8.73, 10.63], [2.64, 12.84, 10.63], [0.06, 7.2, 10.81], [0.06, 14.37, 10.81], [2.65, 5.6, 10.97], [2.65, 1.59, 10.97], [0.1, 5.14, 11.12], [0.1, 2.05, 11.12], [5.03, 10.78, 11.18], [3.26, 10.78, 11.52], [3.93, 14.23, 12.09], [3.93, 7.34, 12.09], [1.33, 7.34, 12.21], [1.33, 14.23, 12.21], [0.65, 10.78, 12.76], [2.4, 10.78, 13.1], [2.73, 2.03, 13.2], [2.73, 5.16, 13.2], [0.02, 1.54, 13.37], [0.02, 5.64, 13.37], [2.66, 14.38, 13.5], [2.66, 7.19, 13.5], [0.02, 12.83, 13.63], [0.02, 8.73, 13.63], [2.73, 12.35, 13.79], [2.73, 9.22, 13.79], [2.4, 3.59, 13.9], [0.65, 3.59, 14.23], [1.35, 7.04, 14.83], [1.35, 0.15, 14.83], [3.95, 0.15, 14.86], [3.95, 7.04, 14.86], [3.25, 3.59, 15.46], [5.01, 3.59, 15.79], [0.13, 9.22, 15.9], [0.13, 12.35, 15.9], [2.62, 8.73, 16.06], [2.62, 12.83, 16.06], [0.05, 7.19, 16.19], [0.05, 14.38, 16.19], [2.62, 5.64, 16.32], [2.62, 1.54, 16.32], [0.13, 5.16, 16.49], [0.13, 2.03, 16.49], [5.01, 10.78, 16.59], [3.25, 10.78, 16.93], [3.95, 14.23, 17.53], [3.95, 7.33, 17.53], [1.35, 7.33, 17.55], [1.35, 14.23, 17.55], [0.65, 10.78, 18.16], [2.4, 10.78, 18.49], [2.73, 2.03, 18.59], [2.73, 5.16, 18.59], [0.02, 1.54, 18.76], [0.02, 5.64, 18.76], [2.66, 14.38, 18.89], [2.66, 7.19, 18.89], [0.02, 12.83, 19.02], [0.02, 8.73, 19.02], [2.73, 12.35, 19.18], [2.73, 9.22, 19.18], [2.4, 3.59, 19.29], [0.65, 3.59, 19.62], [1.36, 7.06, 20.23], [1.36, 0.12, 20.23], [3.95, 0.15, 20.26], [3.95, 7.04, 20.26], [3.27, 3.59, 20.83], [5.01, 3.59, 21.16], [0.05, 9.19, 21.28], [0.05, 12.38, 21.28], [2.67, 8.8, 21.52], [2.67, 12.77, 21.52], [0.06, 7.14, 21.56], [0.06, 0.04, 21.56], [2.62, 5.63, 21.62], [2.61, 1.56, 21.62], [0.14, 5.17, 21.83], [0.14, 2.02, 21.83], [0.08, 10.78, 21.96], [4.01, 10.78, 23.13], [3.99, 14.27, 22.95], [3.99, 7.3, 22.95], [1.34, 7.35, 22.93], [1.35, 14.21, 22.93], [1.45, 10.78, 23.05], [2.68, 10.78, 24.38], [2.77, 2.09, 23.8], [2.78, 5.1, 23.8], [5.2, 1.7, 24.1], [5.2, 5.49, 24.09], [2.65, 0.09, 24.19], [2.65, 7.1, 24.18], [0.01, 12.62, 24.11], [0.01, 8.94, 24.11], [2.86, 12.64, 24.72], [2.86, 8.92, 24.72], [2.51, 3.59, 24.75], [0.73, 3.6, 25.19], [1.58, 6.58, 25.61], [1.58, 0.61, 25.61], [1.59, 0.72, 37.75], [0.7, 2.16, 35.57], [5.04, 0.72, 34.47], [1.56, 0.72, 33.37], [0.67, 2.16, 31.23], [1.55, 0.7, 29.14], [5.03, 0.76, 27.98], [0.8, 2.21, 26.91], [1.59, 3.6, 37.75], [0.7, 5.03, 35.57], [5.04, 3.59, 34.47], [1.56, 3.59, 33.37], [0.67, 5.03, 31.23], [1.57, 3.59, 29.16], [5.1, 3.59, 28.08], [0.8, 4.98, 26.91], [4.2, 2.16, 37.75], [3.31, 3.59, 35.57], [2.43, 2.16, 34.47], [4.16, 2.16, 33.37], [3.28, 3.59, 31.23], [4.22, 2.12, 29.14], [2.44, 2.16, 28.09], [3.39, 3.59, 27.13], [1.59, 6.47, 37.75], [0.7, 7.91, 35.57], [5.04, 6.47, 34.47], [1.56, 6.47, 33.37], [0.67, 7.91, 31.23], [1.55, 6.48, 29.14], [5.03, 6.43, 27.98], [0.71, 7.8, 26.96], [4.2, 5.04, 37.75], [3.31, 6.47, 35.57], [2.43, 5.03, 34.47], [4.16, 5.03, 33.37], [3.28, 6.47, 31.23], [4.22, 5.06, 29.14], [2.44, 5.03, 28.09], [3.21, 6.42, 26.93], [1.59, 9.35, 37.75], [0.7, 10.78, 35.57], [5.04, 9.34, 34.47], [1.56, 9.34, 33.37], [0.67, 10.78, 31.23], [1.54, 9.35, 29.05], [5.0, 9.34, 27.92], [0.65, 10.78, 26.92], [4.2, 7.91, 37.75], [3.31, 9.34, 35.57], [2.43, 7.91, 34.47], [4.16, 7.91, 33.37], [3.28, 9.34, 31.23], [4.15, 7.92, 29.05], [2.44, 7.91, 27.97], [3.25, 9.35, 26.76], [1.59, 12.22, 37.75], [0.7, 13.66, 35.57], [5.04, 12.22, 34.47], [1.56, 12.22, 33.37], [0.67, 13.66, 31.23], [1.54, 12.21, 29.05], [5.0, 12.23, 27.93], [0.72, 13.76, 26.96], [4.2, 10.79, 37.75], [3.31, 12.22, 35.57], [2.43, 10.78, 34.47], [4.16, 10.78, 33.37], [3.28, 12.22, 31.23], [4.13, 10.78, 29.03], [2.41, 10.78, 27.93], [3.25, 12.21, 26.75], [4.2, 13.66, 37.75], [3.31, 0.72, 35.57], [2.43, 13.66, 34.47], [4.16, 13.66, 33.37], [3.28, 0.72, 31.23], [4.15, 13.64, 29.05], [2.44, 13.65, 27.97], [3.21, 0.77, 26.93]], "relaxed_positions_A": [[1.18, 7.24, 7.05], [1.18, 14.33, 7.05], [0.65, 10.78, 7.39], [2.28, 10.78, 7.82], [2.86, 2.01, 7.79], [2.86, 5.18, 7.79], [5.21, 1.57, 7.92], [5.21, 5.62, 7.91], [2.47, 0.21, 8.21], [2.47, 6.98, 8.21], [5.21, 12.74, 8.13], [5.21, 8.82, 8.13], [2.88, 12.31, 8.32], [2.88, 9.24, 8.32], [2.48, 3.6, 8.45], [0.7, 3.6, 8.8], [1.39, 6.95, 9.62], [1.39, 0.23, 9.62], [3.99, 0.14, 9.31], [3.99, 7.04, 9.32], [3.28, 3.6, 10.04], [5.03, 3.6, 10.37], [0.16, 9.21, 10.48], [0.16, 12.36, 10.48], [2.64, 8.73, 10.63], [2.64, 12.84, 10.63], [0.06, 7.2, 10.81], [0.06, 14.37, 10.81], [2.65, 5.6, 10.97], [2.65, 1.59, 10.97], [0.1, 5.14, 11.12], [0.1, 2.05, 11.12], [5.03, 10.78, 11.18], [3.26, 10.78, 11.52], [3.93, 14.23, 12.09], [3.93, 7.34, 12.09], [1.33, 7.34, 12.21], [1.33, 14.23, 12.21], [0.65, 10.78, 12.76], [2.4, 10.78, 13.1], [2.73, 2.03, 13.2], [2.73, 5.16, 13.2], [0.02, 1.54, 13.37], [0.02, 5.64, 13.37], [2.66, 14.38, 13.5], [2.66, 7.19, 13.5], [0.02, 12.83, 13.63], [0.02, 8.73, 13.63], [2.73, 12.35, 13.79], [2.73, 9.22, 13.79], [2.4, 3.59, 13.9], [0.65, 3.59, 14.23], [1.35, 7.04, 14.83], [1.35, 0.15, 14.83], [3.95, 0.15, 14.86], [3.95, 7.04, 14.86], [3.25, 3.59, 15.46], [5.01, 3.59, 15.79], [0.13, 9.22, 15.9], [0.13, 12.35, 15.9], [2.62, 8.73, 16.06], [2.62, 12.83, 16.06], [0.05, 7.19, 16.19], [0.05, 14.38, 16.19], [2.62, 5.64, 16.32], [2.62, 1.54, 16.32], [0.13, 5.16, 16.49], [0.13, 2.03, 16.49], [5.01, 10.78, 16.59], [3.25, 10.78, 16.93], [3.95, 14.23, 17.53], [3.95, 7.33, 17.53], [1.35, 7.33, 17.55], [1.35, 14.23, 17.55], [0.65, 10.78, 18.16], [2.4, 10.78, 18.49], [2.73, 2.03, 18.59], [2.73, 5.16, 18.59], [0.02, 1.54, 18.76], [0.02, 5.64, 18.76], [2.66, 14.38, 18.89], [2.66, 7.19, 18.89], [0.02, 12.83, 19.02], [0.02, 8.73, 19.02], [2.73, 12.35, 19.18], [2.73, 9.22, 19.18], [2.4, 3.59, 19.29], [0.65, 3.59, 19.62], [1.35, 7.05, 20.22], [1.35, 0.14, 20.22], [3.95, 0.14, 20.24], [3.95, 7.05, 20.24], [3.26, 3.59, 20.83], [5.0, 3.59, 21.16], [0.12, 9.21, 21.28], [0.12, 12.35, 21.28], [2.64, 8.81, 21.54], [2.64, 12.75, 21.54], [0.05, 7.15, 21.56], [0.05, 0.04, 21.56], [2.61, 5.63, 21.64], [2.61, 1.56, 21.64], [0.13, 5.17, 21.83], [0.13, 2.02, 21.83], [-0.06, 10.78, 22.02], [3.56, 10.78, 22.77], [3.94, 14.27, 22.9], [3.94, 7.3, 22.9], [1.3, 7.34, 22.93], [1.3, 14.23, 22.93], [1.01, 10.78, 23.42], [2.56, 10.78, 24.37], [2.75, 2.08, 23.82], [2.75, 5.1, 23.82], [5.16, 1.7, 24.1], [5.17, 5.49, 24.1], [2.6, 0.09, 24.17], [2.6, 7.1, 24.17], [-0.08, 12.7, 24.18], [-0.08, 8.87, 24.18], [2.8, 12.63, 24.67], [2.8, 8.94, 24.67], [2.46, 3.59, 24.77], [0.68, 3.59, 25.18], [1.53, 6.6, 25.62], [1.53, 0.59, 25.62], [1.54, 0.72, 37.77], [0.65, 2.15, 35.58], [4.99, 0.72, 34.49], [1.51, 0.72, 33.38], [0.62, 2.15, 31.25], [1.51, 0.7, 29.14], [4.99, 0.74, 28.0], [0.74, 2.2, 26.95], [1.54, 3.6, 37.77], [0.65, 5.03, 35.58], [4.99, 3.59, 34.49], [1.51, 3.59, 33.38], [0.62, 5.03, 31.25], [1.53, 3.59, 29.16], [5.05, 3.59, 28.11], [0.74, 4.98, 26.95], [4.14, 2.16, 37.77], [3.25, 3.59, 35.58], [2.38, 2.15, 34.49], [4.11, 2.15, 33.38], [3.23, 3.59, 31.25], [4.17, 2.12, 29.16], [2.4, 2.16, 28.1], [3.35, 3.59, 27.16], [1.54, 6.47, 37.77], [0.65, 7.9, 35.58], [4.99, 6.47, 34.49], [1.51, 6.47, 33.38], [0.62, 7.9, 31.25], [1.51, 6.48, 29.14], [4.99, 6.44, 28.0], [0.67, 7.83, 26.98], [4.14, 5.03, 37.77], [3.25, 6.47, 35.58], [2.38, 5.03, 34.49], [4.11, 5.03, 33.38], [3.23, 6.47, 31.25], [4.17, 5.06, 29.15], [2.4, 5.02, 28.1], [3.19, 6.41, 26.96], [1.54, 9.35, 37.77], [0.65, 10.78, 35.58], [4.99, 9.34, 34.49], [1.51, 9.34, 33.38], [0.62, 10.78, 31.25], [1.51, 9.34, 29.07], [4.95, 9.34, 27.93], [0.63, 10.78, 26.95], [4.14, 7.91, 37.77], [3.25, 9.34, 35.58], [2.38, 7.9, 34.49], [4.11, 7.9, 33.38], [3.23, 9.34, 31.25], [4.1, 7.93, 29.05], [2.4, 7.92, 27.97], [3.19, 9.37, 26.76], [1.54, 12.22, 37.77], [0.65, 13.66, 35.58], [4.99, 12.22, 34.49], [1.51, 12.22, 33.38], [0.62, 13.66, 31.25], [1.51, 12.22, 29.07], [4.95, 12.22, 27.93], [0.67, 13.73, 26.98], [4.14, 10.78, 37.77], [3.25, 12.22, 35.58], [2.38, 10.78, 34.49], [4.11, 10.78, 33.38], [3.23, 12.22, 31.25], [4.08, 10.78, 29.05], [2.38, 10.78, 27.95], [3.19, 12.19, 26.76], [4.14, 13.66, 37.77], [3.25, 0.72, 35.58], [2.38, 13.66, 34.49], [4.11, 13.66, 33.38], [3.23, 0.72, 31.25], [4.1, 13.63, 29.06], [2.4, 13.64, 27.97], [3.18, 0.78, 26.96]], "largest_force_eV_per_A": 0.058}, "notes_on_the_results": {"warnings": ["Ca₂Al₂O₅'s bare levels, and so the dipole, are those of its partly filled plane, and may be far from a real surface's. So may the line-up, where the crystals hardly bond."]}, "run_times": ["structure search with the learned potential PET-MAD and D3 (206 atoms): 949 s on 16 vCPUs (AMD EPYC).", "r²SCAN+rVV10 potentials and edges of a bulk crystal in our DFT code (18 atoms): 8 s on 16 vCPUs (AMD EPYC).", "HSE06 band edges of a bulk crystal in our DFT code (18 atoms): 14 s on 16 vCPUs (AMD EPYC).", "r²SCAN+rVV10 relaxation of a slab in our DFT code, 6 runs (80 to 206 atoms): 60 to 1,959 s each on 16 vCPUs (AMD EPYC, Intel Xeon).", "r²SCAN+rVV10 single point of a slab in our DFT code, 5 runs (80 to 206 atoms): 46 to 377 s each on 16 vCPUs (Intel Xeon)."]}